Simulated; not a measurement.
{"reaction": "SiH2Cl2 + HI → SiHCl2I + H2", "what": "Protolysis in the gas: the I of HI takes the place of H on Si, and that leaves with its H.", "about": "One reaction of two uncharged molecules in the gas. The first is a precursor for atomic layer or chemical vapour deposition, a fragment of one or the product of its earlier exchanges, and the other a co-reactant, etchant, by-product or radical that it may meet. Such reactions run where doses overlap, and are only analogues of those on a surface. The reaction was listed by rule, so the same pair may react faster in another way, and its molecules may never have been made. Each is taken as a monomer, though some, such as BH3 and many of Al's, dimerise. Formulas show which atoms are joined, and no multiple bonds.", "method": {"program": "PySCF 2.15.1, in Gaussian basis sets with density fitting. Elements beyond Kr have scalar-relativistic core potentials, and lighter ones no relativity.", "search": "The learned potential OrbMol-v2 searched each molecule's shapes, conformers and spins. It sought the path from random guesses with the bonds half made, and by drawing the free molecules together, and followed each saddle down on both sides. Isomers of one complex are taken to interconvert freely.", "structures": "The lowest few forms of each molecule and the lowest path's saddles were relaxed in ωB97X-D3(BJ), in def2-TZVP with def2-SVP on C and H. So were that path's intermediates, and the reactants' complex and the deepest one where the potential binds them by over 34 kJ/mol, in one whole spin. That functional also gave the harmonic vibrations (by finite differences), the dipoles, the Mayer bond orders and the Hirshfeld charges, whose free atoms are spherical, spin-restricted Hartree–Fock ones.", "energies": "Single points on those structures in def2-TZVPD, with no counterpoise correction. ωB97M-V is the main method, and each molecule has the spin that is lowest in it. Open shells are unrestricted, and so is a singlet saddle, pair's complex or molecule with a partly filled d shell, where ωB97X-D3(BJ) finds that lower. Those states were tested for stability only in that functional, from which the others start. The d⁰ molecules of Cr, Ru and Os were tested too, unless a doubt says otherwise, but are taken as open shells only where all four functionals prefer that by 8 kJ/mol or more, since exact exchange favours it. Other singlet molecules are restricted and untested. r²SCAN has no exact exchange, and usually puts barriers too low. Spin–orbit coupling is left out, but for the levels of free O, OH and halogen atoms, which are from separate first-order PBE0 runs in our DFT code.", "CCSD(T)": "On restricted Hartree–Fock orbitals with a frozen core, in def2-TZVPP, plus MP2's change on going to def2-QZVPP. It isn't extrapolated to a complete basis. Transition metals' outer s and p shells, and the d shells of Ga to Br and In to I, are correlated in these valence bases with no counterpoise correction, which overbinds their saddles and complexes (by up to 26 kJ/mol, or 39%, in a few tests in MP2).", "thermal_terms": "Ideal gases at 1 bar, of rigid rotors with unscaled harmonic vibrations, each in one conformer. The entropy of modes under about 100 cm⁻¹ is damped by Grimme's formula. All the methods share these terms.", "rates": "Transition-state theory from the free reactants over each saddle, with Eckart's tunnelling. That is in series with their meeting, as hard spheres 5 Å across, and with the products' parting, by detailed balance with such a meeting (or for a single product, with its falling apart at kT/h). They're forward rates, in the limit of high pressure, with any complex in a steady state. An error of 10 kJ/mol changes one eightfold at 300 °C. The shared entropies' error can be tenfold too, and isn't in the spread."}, "known_errors": ["Against measurements on small molecules, ωB97M-V missed three of our five marks. Its reaction enthalpies are off by 7 kJ/mol on average (8%) in 27 cases with no transition metal, which passed, and by 20 (24%) in 14 with one, which missed. Its 16 rates of abstraction are off threefold on average, which passed. Its 12 other rates are off twentyfold, and their changes between like cases by 106%, which missed. The worst are its only two of transition metals: Ti(NMe2)4 with NH3 is ten million times too slow, for no known reason, and Fe(CO)4 with H2, which changes spin, 20,000 times too fast. Its 20 activation energies are off by 7 kJ/mol (42%), which missed. In that order CCSD(T), which lacks that Ti case, is off by 6%, 16%, elevenfold, eightfold and 21%. Four more cases have no calculated rate. Nearly all the rates are of silanes and germanes, and none is of Mo, W, Ru, Rh or Ir, nor of an exchange between centres, a silylation, an addition to an oxo or a transfer of O.", "In 47 random cases with a rate, most of them small, a separate search from other random starts gave one over ten times higher in 1 (2%), by 300,000 times, and over ten times lower in 2.", "DFT refines only the potential's lowest saddle for a stage, unless that fails. "], "molecules": {"SiH2Cl2": {"spin": "singlet", "reacting_bonds": ["Si–H 1.47 Å, order 0.94"], "charges_e": ["Si +0.35"], "dipole_D": 1.23, "symmetry_number": 2}, "HI": {"spin": "singlet", "reacting_bonds": ["H–I 1.61 Å, order 0.99"], "dipole_D": 0.51, "symmetry_number": 1}, "SiHCl2I": {"spin": "singlet", "reacting_bonds": ["Si–I 2.40 Å, order 1.21"], "charges_e": ["Si +0.30"], "dipole_D": 0.76, "symmetry_number": 1}, "H2": {"spin": "singlet", "reacting_bonds": ["H–H 0.76 Å, order 1.00"], "dipole_D": 0.0, "symmetry_number": 2}}, "reaction_enthalpy_at_298_K_kJ_mol": {"ωB97M-V": -60.9, "PW6B95-D3(BJ)": -65.6, "PBE0-D3(BJ)": -65.6, "r²SCAN-D4": -67.7, "CCSD(T)": -61.6, "range": "6.8 kJ/mol, 11% of their mean size", "signs": "agree"}, "of_which_zero_point_kJ_mol": -6.9, "reaction_entropy_at_298_K_J_mol_K": -19.8, "ωB97M-V_reaction_free_energy_at_1_bar_kJ_mol": {"100 °C": -53.5, "200 °C": -51.8, "300 °C": -50.3, "400 °C": -49.0}, "paths": [{"whole_spin": "singlet", "tries": 192, "path": "The lowest found. A lower one may exist.", "stages": [{"saddle_between": "the reactants' complex and the products' complex, by descents in DFT", "imaginary_mode_cm-1": "792i", "enthalpy_over_the_free_reactants_at_298_K_kJ_mol": {"ωB97M-V": 161.5, "PW6B95-D3(BJ)": 147.9, "PBE0-D3(BJ)": 135.7, "r²SCAN-D4": 135.0, "CCSD(T)": 165.3, "range": "30.3 kJ/mol, 20% of their mean size", "signs": "agree"}, "of_which_zero_point_kJ_mol": 2.9, "entropy_at_298_K_J_mol_K": -132.8, "parting": ["Si–H 1.68 Å, order 0.42", "H–I 2.06 Å, order 0.27"], "forming": ["Si–I 2.83 Å, order 0.65", "H–H 0.91 Å, order 0.44"], "other_bonds_between_the_two": ["Si–H 1.78 Å, order 0.24"], "charge_on_the_first_reactants_atoms_e": 0.16, "structure_Å": "Cl 0.00 0.00 0.00; Si -0.56 -1.03 1.71; H -0.15 0.42 2.44; H -1.93 -1.41 1.38; Cl 0.93 -2.36 1.97; I -1.47 -1.37 4.36; H -0.54 0.01 3.16"}]}], "rates": {"°C": [100, 200, 300, 400], "log10_rate_constant_cm3_per_molecule_and_s": {"ωB97M-V": [-35.8, -30.9, -27.7, -25.4], "PW6B95-D3(BJ)": [-33.9, -29.4, -26.5, -24.4], "PBE0-D3(BJ)": [-32.2, -28.1, -25.4, -23.4], "r²SCAN-D4": [-32.1, -28.0, -25.3, -23.4], "CCSD(T)": [-36.3, -31.3, -28.1, -25.7], "range": [4.2, 3.3, 2.8, 2.3]}, "ωB97M-V_log10_chance_per_collision": [-26.3, -21.4, -18.3, -16.0], "ωB97M-V_limited_at_300_°C_by": "a saddle", "ωB97M-V_tunnelling_factor_at_the_highest_saddle": [1.5, 1.3, 1.2, 1.1]}, "run_times": ["search over shapes, conformers and spins, with the learned potential OrbMol-v2, 4 runs (2 to 5 atoms): 7 to 17 s each on 4 vCPUs (AMD EPYC, Intel Xeon).", "ωB97X-D3(BJ) relaxations and vibrations, and single points in four functionals, in PySCF, 3 runs (2 to 5 atoms): 8 to 66 s each on 4 vCPUs (AMD EPYC).", "ωB97X-D3(BJ) relaxations and vibrations, and single points in four functionals, in PySCF (5 atoms): 113 s on 8 vCPUs (AMD EPYC).", "search for a reaction's path, with the learned potential OrbMol-v2, 2 runs (7 atoms): 72 to 343 s each on 16 vCPUs (AMD EPYC, Intel Xeon).", "ωB97X-D3(BJ) saddle search and vibrations, and single points in four functionals, in PySCF (7 atoms): 434 s on 8 vCPUs (AMD EPYC).", "CCSD(T) in a triple-zeta basis, and MP2 in that and a quadruple-zeta one, in PySCF, 2 runs (5 to 7 atoms): 155 to 476 s each on 8 vCPUs (AMD EPYC).", "CCSD(T) in a triple-zeta basis, and MP2 in that and a quadruple-zeta one, in PySCF, 3 runs (2 to 5 atoms): 4 to 63 s each on 4 vCPUs (AMD EPYC)."]}